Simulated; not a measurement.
{"property": "nucleation of a metal on a surface: a small cluster, flat against heaped", "metal": "Mg", "atoms": 4, "substrate": "graphene", "series": ["Mg clusters on graphene, by the number of atoms", "Clusters of 4 atoms on graphene, by the metal", "Clusters of 4 Mg atoms, by the substrate"], "slab": "It's one free-standing layer. Its cell has 50 atoms.", "method": "Plane-wave PAW DFT, with a dipole correction, a 4×4 k-mesh and 0.05 eV of Gaussian smearing, from which the energies are extrapolated to none. r²SCAN+rVV10 (cutoff 450 eV) chose the structures. PBEsol (420 eV) and rev-vdW-DF2 (420 eV) relaxed those again wherever they give a value, with no wider search. Each of these has its own lattice constant. In the DFT code each final energy had a search for lower electronic states with collinear spins, which doesn't try every magnetic order. There is no spin–orbit, zero-point or thermal term, and no vibrations were calculated. The free atom is in each method's lowest state, which needn't be the real atom's.", "search": "The learned potentials PET-MAD-S v1.6.0 and PET-OMat-S v1.0.0 (with D3) and a third one relaxed 470 random, grown and altered starts, and any that split or came within 4.3 Å of its periodic image was dropped. r²SCAN+rVV10 at 450 eV on a 2×2 k-mesh shifted off Γ began to relax 22 of their low structures, and went on with 8, of which 4 had the full settings. A potential also chose some of the relaxations' steps, but every structure here ends on DFT's own forces (at most 0.06 eV/Å, or 0.08 in the other relaxed methods).", "definitions": "A cluster is heaped if an atom sits on top of others, or stands over 1.2 Å above one and clearly further from the slab, so an upright one counts. Any other is called flat, and can be tilted, puckered or even three-dimensional. Either may be a saddle. One under which a bond of the slab has parted counts apart, as reacted. Reactions, alloying and defects weren't searched for. But for their difference, the energies are of the lower of flat and heaped, and a positive binding is a gain.", "known_errors": "This method missed our own marks against measurements. In r²SCAN+rVV10, dimers' binding on metals had a median error of 47% (0.09 eV; always guessing the measured median gives 34%), too strong in 6 of 14, with the right sign in 10 of 11 changes over 0.1 eV. Lone atoms' binding, nearly all on metals, had a median error of 26% (0.53 eV; always guessing the measured median gives 15%), too strong in 21 of 26, with the right sign in 48 of 62 changes over 0.1 eV. Whether the flat cluster of six is the lower gave the observed wetting in 50 of 59 pairs, and wrongly said 'wets' in 9 and 'does not wet' in 0, while guessing that metals alone are wetted gets 50. No nitride, silica or passivated face was among these. A search of twice the effort from another seed, on 25 random pairs of this sort, ended over 0.1 eV lower for 8 of 129 structures and as much higher for 1 (by at most 1.2 eV, or 11% of that one's binding against free atoms). It found 6 forms that the first hadn't, and missed 3. With a denser mesh (and a metal one layer thicker) or a wider sheet, the binding per atom of 12 clusters of four against free atoms moved by at most 0.09 eV (2%). Heaped less flat moved by at most 0.11 eV (10% of its mean size), but for one case whose new search missed the lowest heap, by 2.0 eV.", "doubts": ["Some of these results are doubtful; see the notes after them."], "energies_eV": {"heaped less flat, for the whole cluster (positive if flat is lower)": {"r²SCAN+rVV10": -0.34, "PBEsol": -0.36, "rev-vdW-DF2": -0.26}, "binding per atom, against lone adatoms": {"r²SCAN+rVV10": 0.4, "PBEsol": 0.43, "rev-vdW-DF2": 0.22}, "binding of the last atom, against a lone adatom": {"r²SCAN+rVV10": 1.0, "PBEsol": 1.07, "rev-vdW-DF2": 0.65}, "energy per atom over the bulk metal": {"r²SCAN+rVV10": 1.28, "PBEsol": 1.22, "rev-vdW-DF2": 1.0}, "binding per atom, against free atoms": {"r²SCAN+rVV10": 0.54, "PBEsol": 0.49, "rev-vdW-DF2": 0.37}, "binding against two clusters, of 2 and 2 atoms": {"r²SCAN+rVV10": 1.41, "PBEsol": 1.39, "rev-vdW-DF2": 0.74}}, "agreement_on_the_sign": {"heaped less flat, for the whole cluster (positive if flat is lower)": "all 3 methods agree", "binding per atom, against lone adatoms": "all 3 methods agree"}, "structures_in_r²SCAN+rVV10": {"surface_cell_ang": [[12.27, 0.0], [6.14, 10.63]], "flat": {"shape": "planar", "raised_atoms": 0, "distances_between_neighbours_ang": [3.09, 3.09, 3.09, 3.09, 3.26], "each_atom's_nearest_in_the_slab_ang": ["C 2.89, C 3.10, C 3.21", "C 2.95, C 3.15, C 3.21", "C 2.94, C 2.96", "C 3.03, C 3.04, C 3.31, C 3.32"], "heights_over_the_clean_slab's_highest_atom_but_H_ang": [2.86, 2.88, 2.85, 2.87], "largest_move_of_a_slab_atom_but_H_ang": 0.05, "bader_charge_e": 1.14, "atoms'_Hirshfeld_moments_muB": [0.4, 0.0, 0.4, 0.0], "moment_of_the_cell_muB": 1.0, "work_function_eV": 2.96, "binding_within_the_cluster_lifted_off_and_frozen_eV": 0.82, "binding_of_that_frozen_cluster_to_the_slab_eV": 1.0, "distance_to_its_periodic_image_ang": 7.0, "atoms_from_its_middle_ang": ["Mg 2.63 0.04 -0.01", "Mg -0.02 1.63 0.01", "Mg -2.63 -0.04 -0.02", "Mg 0.03 -1.63 0.01"], "nearest_slab_atoms_ang": ["C 2.83 0.39 -2.87", "C -3.31 -0.32 -2.86", "C 0.38 1.81 -2.90", "C -2.08 0.39 -2.89", "C 0.38 -2.45 -2.89", "C -0.85 -1.74 -2.90", "C 1.61 -0.32 -2.91", "C -0.85 2.52 -2.89", "C 4.06 -0.32 -2.85", "C 0.38 0.39 -2.92", "C 1.61 -1.74 -2.90", "C -0.85 -0.32 -2.92", "C 2.83 1.81 -2.87", "C -3.31 -1.74 -2.86"]}, "heaped": {"shape": "three-dimensional", "raised_atoms": 1, "distances_between_neighbours_ang": [3.05, 3.05, 3.06, 3.06, 3.06, 3.06], "each_atom's_nearest_in_the_slab_ang": ["C 6.29", "C 3.88", "C 3.88", "C 3.85"], "heights_over_the_clean_slab's_highest_atom_but_H_ang": [6.25, 3.75, 3.75, 3.74], "largest_move_of_a_slab_atom_but_H_ang": 0.04, "bader_charge_e": 0.13, "atoms'_Hirshfeld_moments_muB": [0.0, 0.0, 0.0, 0.0], "moment_of_the_cell_muB": 0.0, "work_function_eV": 4.24, "binding_within_the_cluster_lifted_off_and_frozen_eV": 1.76, "binding_of_that_frozen_cluster_to_the_slab_eV": 0.39, "distance_to_its_periodic_image_ang": 9.3, "atoms_from_its_middle_ang": ["Mg 0.00 0.01 1.88", "Mg -1.26 -1.24 -0.62", "Mg 1.70 -0.47 -0.62", "Mg -0.44 1.70 -0.63"], "nearest_slab_atoms_ang": ["C -1.15 2.11 -4.39", "C -1.15 -2.14 -4.39", "C 2.53 -0.01 -4.39", "C -2.38 -1.43 -4.39", "C 0.08 2.82 -4.39", "C 2.53 -1.43 -4.38", "C -1.15 0.69 -4.40", "C 1.30 0.69 -4.40", "C 0.07 -1.43 -4.40", "C -2.38 -0.01 -4.39", "C 1.30 -2.14 -4.39", "C 0.08 -0.01 -4.41", "C 1.30 2.11 -4.39"]}}, "lone_adatom": {"binding_against_the_free_atom_eV": {"r²SCAN+rVV10": 0.14, "PBEsol": 0.06, "rev-vdW-DF2": 0.15}, "in_r²SCAN+rVV10": {"each_atom's_nearest_in_the_slab_ang": ["C 3.87"], "heights_over_the_clean_slab's_highest_atom_but_H_ang": [3.6], "largest_move_of_a_slab_atom_but_H_ang": 0.02, "bader_charge_e": 0.06, "atoms'_Hirshfeld_moments_muB": [0.0], "moment_of_the_cell_muB": 0.0, "work_function_eV": 4.33}}, "free_atom's_unpaired_electrons": {"r²SCAN+rVV10": 0.0, "PBEsol": 0.0, "rev-vdW-DF2": 0.0}, "bulk_metal_cohesive_energy_eV": {"r²SCAN+rVV10": 1.82, "PBEsol": 1.72, "rev-vdW-DF2": 1.37}, "clean_slab_in_r²SCAN+rVV10": {"work_function_eV": 4.27}, "other_runs": "Those of the lone adatom, the clean slab and the other references are in this pair's record of two atoms, and each smaller cluster's in its own.", "notes_on_the_results": {"doubts": ["With 4 Mg a learned potential gave a lower structure that came too near its periodic image, such as an endless chain, so a larger cell may hold a lower and longer shape."]}, "run_times": ["relaxations with a learned potential, and not DFT, 5 runs (54 atoms): 1 to 13 s each on one shared H100.", "search for a cluster's structures on the learned potential PET-MAD-S v1.6.0 (54 atoms): 280 s on 8 vCPUs (AMD EPYC).", "search for a cluster's structures on the learned potential PET-OMat-S v1.0.0 (54 atoms): 221 s on 8 vCPUs (Intel Xeon).", "r²SCAN+rVV10 points of a first look at a cluster, in the DFT code, 10 runs (54 atoms): 53 to 253 s each on 8 vCPUs (AMD EPYC, AMD EPYC 9755, Intel Xeon).", "r²SCAN+rVV10 points of a first look at a cluster (first steps chosen on PET-OMat-S v1.0.0, corrected to them), in the DFT code, 9 runs (54 atoms): 78 to 167 s each on 8 vCPUs (AMD EPYC 9755, Intel Xeon).", "r²SCAN+rVV10 points of a first look at a cluster (first steps chosen on PET-MAD-S v1.6.0, corrected to them), in the DFT code, 3 runs (54 atoms): 78 to 91 s each on 8 vCPUs (AMD EPYC, AMD EPYC 9755).", "r²SCAN+rVV10 points that relax a cluster, in the DFT code, 2 runs (54 atoms): 20 to 141 s each on 8 vCPUs (Intel Xeon).", "r²SCAN+rVV10 points that relax a cluster (first steps chosen on PET-OMat-S v1.0.0, corrected to them), in the DFT code, 2 runs (54 atoms): 157 to 365 s each on 8 vCPUs (AMD EPYC 9755, Intel Xeon).", "r²SCAN+rVV10 points that relax a cluster (first steps chosen on PET-MAD-S v1.6.0, corrected to them), in the DFT code (54 atoms): 99 s on 8 vCPUs (AMD EPYC 9755).", "r²SCAN+rVV10 points that relax a cluster, with the search for lower states, in the DFT code, 3 runs (54 atoms): 192 to 380 s each on 16 vCPUs (Intel Xeon, Intel Xeon 6975P-C).", "r²SCAN+rVV10 points that relax a cluster, with the search for lower states (first steps chosen on PET-OMat-S v1.0.0, corrected to them), in the DFT code (54 atoms): 562 s on 16 vCPUs (Intel Xeon).", "PBEsol points that relax a cluster, with the search for lower states, in the DFT code, 2 runs (54 atoms): 157 to 394 s each on 16 vCPUs (Intel Xeon).", "rev-vdW-DF2 points that relax a cluster, with the search for lower states, in the DFT code, 2 runs (54 atoms): 77 to 248 s each on 16 vCPUs (AMD EPYC).", "r²SCAN+rVV10 single points of a cluster lifted off its slab, with the search for lower states, in the DFT code, 2 runs (4 atoms): 141 to 167 s each on 8 vCPUs (Intel Xeon)."]}